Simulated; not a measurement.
{"series": "Adsorption of aniline on hexagonal La₂O₃(0001)", "what_changes": "how the surface is ended", "about": "These values are gathered from the members' own records, and the series may have further members that aren't given here. A pair of members is compared in the methods that have both. The methods disagree on it if two put it in opposite orders, each by more than any stated margin, and it's otherwise too close to tell if one is within that margin. Signs are counted likewise. A percentage is null where the mean size is within the margin. Agreement between methods doesn't show that they're right.", "quantities": [{"quantity": "adsorption energy, in eV", "methods_and_checks": ["Plane-wave PAW DFT, with one adsorbate in a periodic slab's cell. A learned potential proposed the poses, r²SCAN+rVV10 relaxed the best, and the other functionals took its lowest structure, which they relaxed again on metals and left as it was elsewhere, so another form may be lower in them. Each value is for the lowest structure found in which the adsorbate stays whole, counted from the clean slab and the free adsorbate, and is negative for binding. A member that reacted in every start, or in effect in its lowest structure, is missing. Reactions weren't searched for and no barrier was calculated, so a member with no remark on a lower product may be only metastable too. Members can also differ in their cell, as each one's coverage shows, and unlike surfaces in their slab's thickness and in how fully they're ended."], "members": [{"member": "bare hexagonal La₂O₃(0001)", "note": "0.8 per nm²; N bonded to the surface's La at 2.97 Å, hydrogen-bonded", "r²SCAN+rVV10": -1.16, "rev-vdW-DF2": -0.95, "RPBE-D3": -0.83, "HSE06-D3": -1.3, "ωB97M-V": -1.16}, {"member": "fluorinated hexagonal La₂O₃(0001), with 15.0 F per nm²", "note": "0.8 per nm²; N bonded to the surface's La at 2.77 Å; counted from a metastable form of the clean slab; its class is unchecked against measurements", "r²SCAN+rVV10": -1.21, "rev-vdW-DF2": -1.03, "RPBE-D3": -1.02, "HSE06-D3": -1.35, "ωB97M-V": -1.27}, {"member": "hydroxylated hexagonal La₂O₃(0001), with 10.0 OH per nm²", "note": "0.8 per nm²; N bonded to the surface's La at 2.85 Å, hydrogen-bonded, with 1 La–O bond of the slab opened; counted from a metastable form of the clean slab; its class is unchecked against measurements", "r²SCAN+rVV10": -1.11, "rev-vdW-DF2": -0.92, "RPBE-D3": -1.03, "HSE06-D3": -1.3, "ωB97M-V": -1.11}], "agreement": {"margin": 0.05, "all methods": {"on_each_member's_sign": {"agree": 3, "disagree": 0}, "on_each_pair's_order": {"agree": 0, "disagree": 0, "too_close_to_tell": 3}}, "rev-vdW-DF2 against r²SCAN+rVV10": {"on_each_member's_sign": {"agree": 3, "disagree": 0}, "on_each_pair's_order": {"agree": 1, "disagree": 0, "too_close_to_tell": 2}, "mean_difference": 0.193, "mean_absolute_difference_as_percent_of_the_mean_size": 16.7, "mean_absolute_difference_in_changes_between_members_as_percent_of_their_mean_size": 30.0}, "RPBE-D3 against r²SCAN+rVV10": {"on_each_member's_sign": {"agree": 3, "disagree": 0}, "on_each_pair's_order": {"agree": 0, "disagree": 0, "too_close_to_tell": 3}, "mean_difference": 0.2, "mean_absolute_difference_as_percent_of_the_mean_size": 17.2, "mean_absolute_difference_in_changes_between_members_as_percent_of_their_mean_size": 250.0}, "HSE06-D3 against r²SCAN+rVV10": {"on_each_member's_sign": {"agree": 3, "disagree": 0}, "on_each_pair's_order": {"agree": 0, "disagree": 0, "too_close_to_tell": 3}, "mean_difference": -0.157, "mean_absolute_difference_as_percent_of_the_mean_size": 13.5, "mean_absolute_difference_in_changes_between_members_as_percent_of_their_mean_size": 50.0}, "ωB97M-V against r²SCAN+rVV10": {"on_each_member's_sign": {"agree": 3, "disagree": 0}, "on_each_pair's_order": {"agree": 1, "disagree": 0, "too_close_to_tell": 2}, "mean_difference": -0.02, "mean_absolute_difference_as_percent_of_the_mean_size": 1.7, "mean_absolute_difference_in_changes_between_members_as_percent_of_their_mean_size": 60.0}}}]}